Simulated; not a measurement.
{"formula": "Fr3KPo2", "space_group": "P-4m2", "property": "band gap", "method": {"name": "HSE06, without phonons or spin–orbit coupling, but for the values that name the coupling", "program": "dft", "known_error": "We have no test against measurement on compounds of Po or At, and in our tests on 56 of Tl, Pb or Bi, HSE06 without spin–orbit coupling missed the measured gap by 0.5 eV on average, and was usually too wide."}, "notes": ["The change that spin–orbit coupling makes to the gap is from HSE06 made self-consistent with it.", "In our tests on 16 gaps under 4 eV, HSE06 with the coupling was 0.2 eV narrower than measured on average, and it can be 1 eV narrower in an ionic crystal.", "The remaining notes are on the crystal's structure and ground state.", "Nearly all the compounds of Fr and Po from which the hull is built are copies of like elements' compounds, so a missing competing phase is likelier than usual."], "structure": {"cell": {"a": 6.369, "c": 8.992}, "sites": [["Fr", "1a", 0, 0, 0], ["Fr", "1b", 0.5, 0.5, 0], ["Fr", "1c", 0.5, 0.5, 0.5], ["K", "1d", 0, 0, 0.5], ["Po", "2g", 0, 0.5, 0.2625]], "relaxed_in": "r²SCAN+rVV10", "starting_structure": "a guess, made by putting other elements into another crystal's structure, with its cell estimated from like compounds, by learned potentials and a fit to DFT's volumes"}, "values": {"band_gap_eV": 1.64, "gap_type": "indirect", "valence_top_at": "M", "conduction_bottom_at": "Γ", "least_direct_gap_eV": 1.79, "least_direct_gap_at": "Γ", "band_gap_with_spin_orbit_eV": 1.25, "gap_type_with_spin_orbit": "indirect, but nearly direct", "least_direct_gap_with_spin_orbit_eV": 1.27}, "ground_state": {"method": "r²SCAN+rVV10", "program": "dft", "energy_above_hull_meV_per_atom": 68, "band_gap_eV": 1.24, "band_gap_with_spin_orbit_eV": 0.92, "magnetic_order": "none"}, "run_times": {"this_property": ["HSE06 single point with band energies (6 atoms, 75 k-points, bands at 5 k-points): 41 s on 32 vCPUs (Intel Xeon).", "HSE06 single point with band energies (6 atoms, 18 k-points, bands at 2 k-points): 28 s on 16 vCPUs (Intel Xeon).", "HSE06+SOC single point with band energies (6 atoms, 18 k-points, bands at 2 k-points): 9.4 min on 32 vCPUs (Intel Xeon).", "Together these used 5.5 vCPU-hours."]}}